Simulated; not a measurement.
{"formula": "La2Al2Se", "space_group": "R-3m", "property": "orbital make-up of the electronic states", "method": {"name": "r²SCAN+rVV10, with Löwdin's projections of the states", "program": "our DFT code", "known_error": "In our tests on 61 crystals, our DFT code and VASP agreed within 0.05 eV on a centre and 1 point on a share nine times in ten, but another choice of orbitals often changes a share by 10 to 60% of itself, and typically moves a centre by 0.1 eV, or by 0.3 for an early metal's d and 0.7 for a metal's p."}, "notes": ["Our DFT code projects the states on free atoms' orbitals, made orthogonal by Löwdin's method, and our own script averages over energy, so counts and shares are approximate.", "A shell's centre is the mean energy of the middle 80% of its filled states, over all its element's atoms, and its marks are the means around their 10% and 90% points. Its count includes its share of the bonds, so a formally empty shell has one too.", "Energies are from the Fermi level, and states are counted down to −12 eV, or −17 for La 5d, Al 3p and Se 4p. A shell may have gaps between its marks, so its centre is a mean and needn't be a level. Weight in a distant band can pull a mark far out, and the centre too.", "Densities of states are of both spins, and are converged to about 5%, except beside narrow peaks and in dips. Those at the Fermi level are averaged over about 0.1 eV, so beside a steep edge they take in its tail.", "The rest of the states lies in shells that aren't named, such as most elements' outer s, or in no orbital, as between the atoms. Most metals' empty p shells aren't projected on, so their neighbours' counts and shares take in part of that weight.", "The d shell of La is wide enough to take in part of the neighbours' states, so its weight in the filled states and at the Fermi level can be too high.", "The f shell of La is empty in the free atom, so its count is mixed in from other states, and its weight in the filled states and at the Fermi level depends much on the projection.", "These states are calculated without spin–orbit coupling, which would split Se 4p."], "values": {"filled_shells": {"La 5d": {"electrons_per_atom": 2.1, "centre_eV": -2.31, "lower_mark_eV": null, "upper_mark_eV": -0.4}, "La 4f": {"electrons_per_atom": 0.1, "centre_eV": -2.04, "lower_mark_eV": -4.2, "upper_mark_eV": -0.2}, "Al 3p": {"electrons_per_atom": 2.3, "centre_eV": -2.15, "lower_mark_eV": -5.5, "upper_mark_eV": -0.8}, "Se 4p": {"electrons_per_atom": 4.4, "centre_eV": -3.95, "lower_mark_eV": -4.4, "upper_mark_eV": -3.3}}, "states_at_the_fermi_level_per_eV_per_atom": 0.45, "mean_states_per_eV_per_atom_in_ranges_from_the_fermi_level": {"−1.5 to 0 eV": 0.58, "−0.3 to 0 eV": 0.31, "0 to 0.3 eV": 0.44, "0 to 1.5 eV": 0.62}, "shares_at_the_fermi_level_percent": {"La 5d": 57, "Al 3p": 20, "La 4f": 10, "Se 4p": 6, "the rest": 7}, "states_at_the_fermi_level_per_eV_per_atom_of_its_element": {"La 5d": 0.64, "La 4f": 0.11, "Al 3p": 0.23, "Se 4p": 0.14}}, "structure": {"cell": {"a": 4.376, "c": 24.149}, "sites": [["La", "6c", 0, 0, 0.4075], ["Al", "6c", 0, 0, 0.1729], ["Se", "3a", 0, 0, 0]], "relaxed_in": "r²SCAN+rVV10", "starting_structure": "a guess, made by putting other elements into another crystal's structure, and relaxing or resizing it with learned potentials"}, "ground_state": {"method": "r²SCAN+rVV10", "program": "our DFT code", "energy_above_hull_meV_per_atom": 0, "magnetic_order": "none"}, "notes_on_the_results": {"notes": ["Part of La 5d lies far down, among the s bands, which pull its lower mark down to −6.4 eV, so that isn't given as a value.", "Within 1.5 eV of the Fermi level the density of states, per eV and atom and averaged over about 0.1 eV, is highest (1.26) at the upper end of that range. Within 1.5 eV of the Fermi level it is lowest (0.25) at −0.25 eV."]}, "run_times": {"this_property": ["Our DFT code, r²SCAN+rVV10 single point with density of states (5 atoms, 10×10×10 k-mesh, 18×18×18 k-mesh for the density of states): 18 s on 16 vCPUs (AMD EPYC)."]}}